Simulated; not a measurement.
{"material": "Pnma Sr₃GeO(100) on F-43m CdS(110)", "family": "junctions of semiconductors and insulators", "design": {"substrate": "CdS F-43m", "film": "Sr3GeO", "fit": 1}, "method": "One abrupt interface between two stoichiometric slabs in vacuum, at 0 K, with the film strained to the substrate. Indices are on the axes of each space group's standard setting. Each crystal was relaxed beforehand in r²SCAN+rVV10 in VASP. The learned potential PET-MAD ranked its faces and endings, and with D3 chose the arrangement, and but for magnetic metals and some other magnets set the film's thinning and inner displacements and each slab's far face, which DFT holds as they are. r²SCAN+rVV10 in our DFT code (PAW, 480 eV, dipole correction) relaxed up to 6 Å on each side of the interface, and the same atoms of each slab alone, for up to three pairs of endings. The values are those of the pair with the highest work of separation less the cost of its two cuts, which is the potential's less what the bare slabs gain in DFT. Band edges are those of the unstrained bulk crystals in HSE06, plus any spin–orbit shift from r²SCAN in VASP, lined up by the atoms' potentials in each slab's middle, and followed to the interface along any field there.", "check_against_measurements": {"summary": "The valence offsets were compared with published measurements on 103 pairs, whatever face was measured, and the conduction offsets on 40, many of them derived from measured gaps. They were 0.91 and 0.93 eV off (root mean square). Half of the valence offsets were within 0.38 eV, but 19 missed by over 1 eV, and the worst by 3.9 eV. Sorted afterwards, those with a face that is said to be made neutral by a partly filled plane, or with a warning of a field, did no better than predicting no change, and those with a gap of over 6 eV were about 1.2 eV off. The work and the dipole are unchecked. About a fifth of the library was added after this comparison: most of its magnets, ordered alloys and semimetals, every crystal of over 24 atoms, and those with Pr, Nd or a noble gas.", "properties": {"valence offset": {"bar": "missed, with a mean error in a change of 0.92 eV, against a bar of 0.35 and 1.76 for predicting no change", "least_change_taken_as_resolved": "0.95 eV"}, "conduction offset": {"bar": "missed, with a mean error in a change of 0.70 eV, against a bar of 0.35 and 1.42 for predicting no change", "least_change_taken_as_resolved": "0.95 eV"}}}, "known_limit": "Our DFT code often warns that a k-mesh, which is shifted off Γ, lacks the crystal's symmetry. For 107 bulk crystals with that warning, the HSE06 gaps were within 0.1 eV of VASP's. Its effect on the slabs is untested.", "warnings": ["Nothing tests how far the two crystals would react in time, or whether this interface could be grown. Other faces, endings or oxygen contents can give very different values."], "caution": "Some of these results are doubtful; see the notes after them.", "substrate": {"formula": "CdS", "space_group": "F-43m", "lattice_lengths_A": [5.862, 5.862, 5.862], "face": "(110)", "cells_in_the_ending": 1, "outer_planes_before_relaxing": "CdS, CdS at 2.1 Å", "on_the_relaxed_bare_face": "each element's outermost atom lies at a depth of 0.0 Å for S and 0.7 Å for Cd", "hse06_gap_eV": 2.11, "r2scan_rvv10_gap_without_spin_orbit_coupling_eV": 1.5, "spin_orbit_coupling_included": true, "bare_ionisation_energy_eV": 6.7, "bare_electron_affinity_eV": 4.59}, "film": {"formula": "Sr3GeO", "space_group": "Pnma", "lattice_lengths_A": [7.117, 10.069, 7.128], "face": "(100)", "cells_in_the_ending": 1, "outer_planes_before_relaxing": "Sr₂, Sr₂Ge₂O₂ at 1.6 Å", "on_the_relaxed_bare_face": "each element's outermost atom lies at a depth of 0.0 Å for Sr, 1.3 Å for O and 1.5 Å for Ge", "note": "The lattice lengths are the unstrained crystal's, and the bare levels the strained film's.", "hse06_gap_eV": 0.66, "r2scan_rvv10_gap_without_spin_orbit_coupling_eV": 0.51, "spin_orbit_coupling_included": true, "bare_ionisation_energy_eV": 2.02, "bare_electron_affinity_eV": 1.36}, "fit": "1 cell of Sr₃GeO(100) on 3 of CdS(110), with [001] along [1-1-2], in 72.9 Å² and 136 atoms; the film is strained by +0.8% and +0.7% in the plane and −0.3% along its normal", "values": {"valence_offset_eV": 1.97, "conduction_offset_eV": 0.51, "work_of_separation_J_per_m2": 1.46, "shortest_distance_across_A": 2.5, "interface_dipole_eV": -2.71, "alignment": "staggered (type II), with the lower conduction edge in CdS and the higher valence edge in Sr₃GeO"}, "standard_errors": {"work_of_separation_J_per_m2": 0.03, "valence_offset_eV": 0.21, "conduction_offset_eV": 0.21, "interface_dipole_eV": 0.21}, "definitions": {"valence_offset_eV": "The film's valence edge less the substrate's.", "conduction_offset_eV": "The film's conduction edge less the substrate's.", "work_of_separation_J_per_m2": "The energy to part the interface into two relaxed slabs, with the film still strained.", "shortest_distance_across_A": "The shortest distance between an atom of the substrate and one of the film.", "interface_dipole_eV": "How far joining raises the film's levels against the substrate's, from where a common vacuum level puts them.", "standard_errors": "Rough allowances for tied endings, a field in a slab, charge in r²SCAN's bands or a semimetal's gap on the k-mesh. They aren't statistical, and leave out the method's own error."}, "search": ["the learned potential PET-MAD, with D3's dispersion, relaxed 48 placings of 2 pairs of endings, and has a work of separation of 1.44 J/m² for this one", "CdS ends, before relaxing and in one cell of its face, in CdS, CdS at 2.1 Å", "Sr₃GeO ends, before relaxing and in one cell of its face, in Sr₂, Sr₂Ge₂O₂ at 1.6 Å"], "other_endings": ["in the same DFT with Sr₃GeO ending in Sr, Sr at 0.3 Å, Sr₂Ge₂O₂ at 2.0 Å (the cut goes through a plane of Sr₂, and leaves it partly filled, with Sr), which ranks 0.01 J/m² behind: valence offset +2.10 eV, conduction offset +0.65 eV, dipole −2.61 eV and work of separation 1.51 J/m², with a bare ionisation energy of 1.98 eV for Sr₃GeO and Ge–Cd nearest across (its joined cell's furthest atom, of Cd, moved 2.41 Å; less sure, for charge in r²SCAN's own bands and a rearranged joined cell)", "another pair of endings ties with the first, in this ranking or in the potential's alone, so its values could have come first"], "bonding": "shortest distance across 2.50 Å (Ge–Cd, the film's atom first); contacts within 1.17 times their covalent radii and 0.7 Å of both atoms' shortest: Ge–Cd 2.7 per nm² at 2.50–2.56 Å, Sr–S 11.0 per nm² at 2.90–3.22 Å, Sr–Cd 1.4 per nm² at 3.59 Å", "structure": {"cell_A": [[4.145, 5.862, 0.0], [-8.29, 5.862, 0.0], [0.0, 0.0, 60.48]], "symbols": "Cd S Cd S Cd S Cd S Cd S Cd S Cd S Cd S Cd S Cd S Cd S Cd S Cd S Cd S Cd S Cd S Cd S Cd S Cd S Cd S Cd S Cd S Cd S Cd S Cd S Cd S Cd S Cd S Cd S Cd S Cd S Cd S Cd S Sr Sr Ge Sr O O Sr Ge Sr Sr Sr Sr Ge Sr O O Sr Ge Sr Sr Sr Sr Ge Sr O O Sr Ge Sr Sr Sr Sr Ge Sr O O Sr Ge Sr Sr Sr Sr Ge Sr O O Sr Ge Sr Sr Sr Sr Ge Sr O O Sr Ge Sr Sr Sr Sr Ge Sr O O Sr Ge Sr Sr", "substrate_atoms": 66, "positions_from_the_learned_potential_A": [[-4.14, 6.3, 7.75], [-2.06, 7.45, 7.1], [-2.07, 8.83, 9.19], [-4.14, 10.28, 9.36], [-4.14, 5.91, 11.43], [-2.07, 7.37, 11.33], [-2.07, 8.79, 13.44], [-4.15, 10.26, 13.44], [-4.15, 5.86, 15.51], [-2.07, 7.33, 15.51], [-2.07, 8.79, 17.58], [-4.15, 10.26, 17.58], [-4.15, 5.86, 19.66], [-2.07, 7.33, 19.66], [-2.07, 8.79, 21.73], [-4.15, 10.26, 21.73], [-4.25, 5.84, 23.75], [-2.16, 7.28, 23.78], [-2.24, 8.56, 25.9], [-4.04, 10.33, 26.23], [-4.77, 6.1, 27.44], [-2.36, 6.84, 27.97], [0.01, 0.44, 7.75], [-6.21, 7.45, 7.1], [2.08, 2.96, 9.19], [0.01, 4.42, 9.36], [0.0, 0.05, 11.43], [-6.21, 7.37, 11.33], [2.07, 2.93, 13.44], [0.0, 4.4, 13.44], [0.0, 0.0, 15.51], [-6.22, 7.33, 15.51], [2.07, 2.93, 17.58], [0.0, 4.4, 17.58], [0.0, 0.0, 19.66], [-6.22, 7.33, 19.66], [2.07, 2.93, 21.73], [0.0, 4.4, 21.73], [-4.08, 11.59, 23.94], [-6.25, 7.36, 23.87], [2.09, 3.19, 25.73], [0.05, 4.63, 25.67], [-0.22, 0.78, 29.0], [-6.36, 7.93, 28.12], [0.01, 6.3, 7.75], [-2.06, 1.59, 7.1], [-2.07, 2.96, 9.19], [-4.14, 4.42, 9.36], [0.0, 5.91, 11.43], [-2.07, 1.51, 11.33], [-2.07, 2.93, 13.44], [-4.15, 4.4, 13.44], [0.0, 5.86, 15.51], [-2.07, 1.47, 15.51], [-2.07, 2.93, 17.58], [-4.15, 4.4, 17.58], [0.0, 5.86, 19.66], [-2.07, 1.47, 19.66], [-2.07, 2.93, 21.73], [-4.15, 4.4, 21.73], [0.03, 6.04, 23.61], [-1.96, 1.45, 23.76], [-2.03, 3.22, 25.5], [-4.38, 4.29, 25.82], [0.35, 8.49, 29.25], [-1.92, 2.21, 27.81], [-1.82, 2.69, 53.38], [-6.07, 5.7, 53.38], [-4.57, 3.3, 51.98], [1.73, 3.42, 52.23], [-0.63, 4.38, 52.07], [-4.87, 7.38, 52.07], [-2.72, 5.93, 51.99], [3.65, 6.13, 51.87], [0.45, 6.36, 50.66], [-3.36, 9.06, 50.66], [-1.23, 3.16, 50.02], [-5.82, 6.41, 50.02], [-2.6, 6.09, 48.67], [3.35, 5.71, 48.56], [1.51, 7.48, 48.55], [-2.65, 10.43, 48.55], [-4.51, 3.39, 48.57], [1.52, 3.12, 48.38], [0.13, 6.07, 46.96], [-3.53, 8.65, 46.96], [-1.46, 2.79, 46.62], [-6.09, 6.06, 46.62], [-0.58, 8.95, 45.13], [1.74, 3.44, 45.06], [-0.57, 4.57, 45.02], [-4.71, 7.5, 45.02], [-2.87, 5.71, 44.97], [3.6, 6.05, 44.9], [0.33, 6.35, 43.41], [-3.33, 8.94, 43.41], [-1.26, 3.08, 43.07], [-5.89, 6.35, 43.07], [-2.62, 6.05, 41.58], [3.34, 5.71, 41.51], [1.51, 7.5, 41.47], [-2.64, 10.43, 41.47], [-4.48, 3.44, 41.43], [1.49, 3.09, 41.36], [0.13, 6.07, 39.87], [-3.53, 8.65, 39.87], [-1.46, 2.79, 39.52], [-6.09, 6.06, 39.52], [-0.58, 8.95, 38.03], [1.74, 3.44, 37.97], [-0.57, 4.57, 37.92], [-4.71, 7.5, 37.92], [-2.87, 5.71, 37.88], [3.6, 6.05, 37.81], [0.33, 6.35, 36.32], [-3.33, 8.94, 36.32], [-1.26, 3.08, 35.98], [-5.89, 6.35, 35.98], [-2.59, 6.04, 34.59], [3.35, 5.77, 34.42], [1.48, 7.51, 34.39], [-2.61, 10.44, 34.44], [-4.48, 3.42, 34.46], [1.47, 3.09, 34.37], [0.14, 5.98, 32.67], [-3.64, 8.64, 32.94], [-1.72, 2.76, 32.24], [-6.07, 5.93, 32.32], [-0.85, 9.02, 31.32], [1.58, 3.1, 31.09], [-0.66, 4.47, 30.87], [-4.63, 7.55, 31.07], [-2.86, 5.89, 30.79], [3.34, 5.65, 31.26], [-0.25, 4.71, 28.47], [-3.69, 9.1, 29.29]], "relaxed_positions_A": [[-4.14, 6.3, 7.75], [-2.06, 7.45, 7.1], [-2.07, 8.83, 9.19], [-4.14, 10.28, 9.36], [-4.14, 5.91, 11.43], [-2.07, 7.37, 11.33], [-2.07, 8.79, 13.44], [-4.15, 10.26, 13.44], [-4.15, 5.86, 15.51], [-2.07, 7.33, 15.51], [-2.07, 8.79, 17.58], [-4.15, 10.26, 17.58], [-4.15, 5.86, 19.66], [-2.07, 7.33, 19.66], [-2.07, 8.79, 21.73], [-4.15, 10.26, 21.73], [-4.25, 5.87, 23.76], [-2.14, 7.26, 23.74], [-2.25, 8.58, 25.86], [-4.11, 10.31, 26.2], [-4.67, 5.76, 27.79], [-2.3, 6.91, 27.9], [0.01, 0.44, 7.75], [-6.21, 7.45, 7.1], [2.08, 2.96, 9.19], [0.01, 4.42, 9.36], [0.0, 0.05, 11.43], [-6.21, 7.37, 11.33], [2.07, 2.93, 13.44], [0.0, 4.4, 13.44], [0.0, 0.0, 15.51], [-6.22, 7.33, 15.51], [2.07, 2.93, 17.58], [0.0, 4.4, 17.58], [0.0, 0.0, 19.66], [-6.22, 7.33, 19.66], [2.07, 2.93, 21.73], [0.0, 4.4, 21.73], [-4.12, 11.59, 23.96], [-6.28, 7.35, 23.82], [2.06, 3.05, 25.79], [-0.02, 4.48, 25.83], [-0.27, 0.79, 28.84], [-6.31, 7.74, 28.08], [0.01, 6.3, 7.75], [-2.06, 1.59, 7.1], [-2.07, 2.96, 9.19], [-4.14, 4.42, 9.36], [0.0, 5.91, 11.43], [-2.07, 1.51, 11.33], [-2.07, 2.93, 13.44], [-4.15, 4.4, 13.44], [0.0, 5.86, 15.51], [-2.07, 1.47, 15.51], [-2.07, 2.93, 17.58], [-4.15, 4.4, 17.58], [0.0, 5.86, 19.66], [-2.07, 1.47, 19.66], [-2.07, 2.93, 21.73], [-4.15, 4.4, 21.73], [0.01, 5.9, 23.78], [-2.02, 1.41, 23.74], [-2.09, 3.09, 25.61], [-4.37, 4.3, 25.74], [0.09, 8.99, 29.0], [-2.3, 1.87, 27.78], [-1.76, 2.79, 53.28], [-6.01, 5.8, 53.28], [-4.52, 3.4, 51.88], [1.79, 3.53, 52.12], [-0.57, 4.49, 51.97], [-4.81, 7.48, 51.96], [-2.66, 6.03, 51.89], [3.71, 6.23, 51.76], [0.51, 6.46, 50.55], [-3.31, 9.16, 50.56], [-1.17, 3.26, 49.92], [-5.76, 6.51, 49.91], [-2.54, 6.19, 48.56], [3.41, 5.81, 48.45], [1.57, 7.59, 48.44], [-2.59, 10.53, 48.44], [-4.45, 3.49, 48.46], [1.58, 3.23, 48.28], [0.19, 6.17, 46.86], [-3.47, 8.75, 46.86], [-1.4, 2.89, 46.51], [-6.03, 6.17, 46.51], [-0.52, 9.05, 45.02], [1.8, 3.54, 44.96], [-0.51, 4.67, 44.91], [-4.65, 7.6, 44.91], [-2.81, 5.81, 44.87], [3.65, 6.15, 44.8], [0.39, 6.45, 43.31], [-3.27, 9.04, 43.31], [-1.2, 3.18, 42.97], [-5.83, 6.45, 42.97], [-2.56, 6.16, 41.47], [3.4, 5.81, 41.41], [1.57, 7.6, 41.36], [-2.58, 10.54, 41.36], [-4.42, 3.54, 41.32], [1.55, 3.19, 41.25], [0.19, 6.17, 39.76], [-3.47, 8.75, 39.76], [-1.4, 2.89, 39.42], [-6.03, 6.17, 39.42], [-0.52, 9.05, 37.93], [1.8, 3.54, 37.86], [-0.51, 4.67, 37.82], [-4.65, 7.6, 37.82], [-2.81, 5.81, 37.77], [3.65, 6.15, 37.7], [0.39, 6.45, 36.22], [-3.27, 9.04, 36.21], [-1.2, 3.18, 35.87], [-5.83, 6.45, 35.87], [-2.54, 6.14, 34.38], [3.46, 5.92, 34.34], [1.54, 7.6, 34.28], [-2.56, 10.54, 34.35], [-4.44, 3.48, 34.37], [1.54, 3.19, 34.28], [0.3, 5.88, 32.65], [-3.73, 8.76, 32.84], [-1.75, 2.79, 32.03], [-5.97, 5.88, 32.19], [-0.88, 8.84, 31.3], [1.53, 3.02, 30.94], [-0.57, 4.54, 30.78], [-4.62, 7.56, 30.99], [-2.68, 6.05, 30.76], [3.37, 5.64, 31.14], [0.22, 5.42, 28.57], [-3.74, 9.1, 29.16]], "largest_force_eV_per_A": 0.012}, "notes_on_the_results": {"warnings": ["In r²SCAN's narrower gaps the two crystals' bands overlap, so charge that passes between them may make the offsets too small.", "The joined cell has rearranged, moving an atom of Cd in CdS by 3.3 Å, and another search could end elsewhere.", "The crystals have begun to react or mix, and the values include that. These atoms have lost at least half of their shortest bonds to their own crystal, and are bonded to the other: 1 Cd of CdS (from S to Ge)."]}, "run_times": ["structure search with the learned potential PET-MAD and D3 (136 atoms): 347 s on 16 vCPUs (Intel Xeon).", "r²SCAN+rVV10 potentials and edges of a bulk crystal in our DFT code, 2 runs (2 to 20 atoms): 9 to 13 s each on 16 vCPUs (AMD EPYC, Intel Xeon).", "HSE06 band edges of a bulk crystal in our DFT code (2 atoms): 7 s on 16 vCPUs (Intel Xeon).", "HSE06 band edges of a bulk crystal in our DFT code (20 atoms): 9 s on 60 vCPUs (AMD EPYC).", "r²SCAN+rVV10 relaxation of a slab in our DFT code, 5 runs (66 to 136 atoms): 38 to 715 s each on 16 vCPUs (AMD EPYC, Intel Xeon).", "r²SCAN+rVV10 single point of a slab in our DFT code, 5 runs (66 to 136 atoms): 35 to 295 s each on 16 vCPUs (AMD EPYC, Intel Xeon)."]}